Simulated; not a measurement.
{"material": "R-3m PdCoO₂(0001) on Fm-3m NaH(100)", "family": "metals on semiconductors and insulators", "design": {"substrate": "NaH", "film": "PdCoO2", "fit": 1}, "method": "One abrupt interface between two stoichiometric slabs in vacuum, at 0 K, with the film strained to the substrate. Indices are on the axes of each space group's standard setting. Each crystal was relaxed beforehand in r²SCAN+rVV10 in VASP. The learned potential PET-MAD ranked its faces and endings, and with D3 chose the arrangement, and but for magnetic metals and some other magnets set the film's thinning and inner displacements and each slab's far face, which DFT holds as they are. r²SCAN+rVV10 in our DFT code (PAW, 480 eV, dipole correction) relaxed up to 6 Å on each side of the interface, and the same atoms of each slab alone, for up to three pairs of endings. The values are those of the pair with the highest work of separation less the cost of its two cuts, which is the potential's less what the bare slabs gain in DFT. Band edges are those of the unstrained bulk crystals in HSE06, plus any spin–orbit shift from r²SCAN in VASP, lined up by the atoms' potentials in each slab's middle, and followed to the interface along any field there.", "check_against_measurements": {"summary": "The barriers were compared with published measurements on 249 pairs, whatever face was measured and with a pair's two barriers related by its measured gap, and were 0.45 eV off for electrons and 0.53 for holes (root mean square), with the largest misses on wide gaps. Their differences between two substrates under one metal beat predicting none, though for electrons only narrowly without the gaps of over 5 eV, but those between two metals on one substrate didn't: they were 0.44 eV off against 0.38, though 70% of those measured at 0.2 eV or more had the right sign. The works were compared with those of 62 pairs, mostly from liquid drops on ceramics or glass and then raised by 28% (the median by which the solid metals' calculated surface energies exceed their liquids' measured surface tensions), and were 0.76 J/m² too high on average, most of all on nitrides, SiC and diamond, and their differences were worse than predicting none (1.04 against 0.54 J/m²). The dipole is unchecked. Where two metals' barriers were calculated to differ by 0.65 eV or more, the measured difference was typically a third of that, so a ranking of metals is the calculation's, and may not hold in real contacts. The 25 electron barriers that were calculated at 0.6 eV or less, with 1.5 eV or more for holes, were 0.5 eV too low on average. About a fifth of the library was added after this comparison: most of its magnets, ordered alloys and semimetals, every crystal of over 24 atoms, and those with Pr, Nd or a noble gas. Eleven electron barriers with those metals, seven of them Cr's, were then 0.77 eV off, or 0.43 without Cr on BN, which was 2.2 eV too low. Three more were stopped unfinished.", "properties": {"electron barrier": {"bar": "missed, with an error in a change of substrate of 0.63 eV, against a bar of 0.40 and 1.31 for predicting no change", "least_change_taken_as_resolved": "0.65 eV"}, "hole barrier": {"bar": "missed, with an error in a change of substrate of 0.80 eV, against a bar of 0.40 and 1.71 for predicting no change", "least_change_taken_as_resolved": "0.8 eV"}}, "failed": {"a barrier's change between two metals on one substrate": "an error of 0.44 eV, against a bar of 0.40 and 0.38 for predicting no change", "work of separation": "an error in a change of 1.04 J/m², against a bar of 0.45 and 0.54 for predicting no change"}}, "known_limit": "Against measurements of liquid metals on crystals with a gap, this method's works of separation did worse than predicting no change. They are those of ideal, clean faces, and can be many times the measured ones, above all on diamond, SiC and nitrides. Our DFT code often warns that a k-mesh, which is shifted off Γ, lacks the crystal's symmetry. For 107 bulk crystals with that warning, the HSE06 gaps were within 0.1 eV of VASP's. Its effect on the slabs is untested.", "warnings": ["Nothing tests how far the two crystals would react in time, or whether this interface could be grown. Other faces, endings or oxygen contents can give very different values."], "substrate": {"formula": "NaH", "space_group": "Fm-3m", "lattice_lengths_A": [4.759, 4.759, 4.759], "face": "(100)", "cells_in_the_ending": 1, "outer_planes_before_relaxing": "NaH, NaH at 2.4 Å", "on_the_relaxed_bare_face": "each element's outermost atom lies at a depth of 0.0 Å for H and 0.0 Å for Na", "hse06_gap_eV": 4.9, "r2scan_rvv10_gap_without_spin_orbit_coupling_eV": 4.4, "spin_orbit_coupling_included": false, "bare_ionisation_energy_eV": 5.01, "bare_electron_affinity_eV": 0.11}, "film": {"formula": "PdCoO2", "space_group": "R-3m", "lattice_lengths_A": [2.817, 2.817, 17.74], "face": "(0001)", "cells_in_the_ending": 1, "outer_planes_before_relaxing": "Pd, O at 2.0 Å, Co at 3.0 Å", "on_the_relaxed_bare_face": "each element's outermost atom lies at a depth of 0.0 Å for Pd, 2.0 Å for O and 3.0 Å for Co", "note": "The lattice lengths are the unstrained crystal's, and the bare levels the strained film's.", "bare_work_function_eV": 4.54}, "fit": "5 cells of PdCoO₂(0001) on 3 of NaH(100), with [10-10] along [001], in 34.0 Å² and 88 atoms; the film is strained by +1.4% and −2.5% in the plane and +0.5% along its normal", "values": {"electron_barrier_eV": 0.5, "hole_barrier_eV": 4.4, "work_of_separation_J_per_m2": 1.96, "shortest_distance_across_A": 1.62, "interface_dipole_eV": 3.93}, "standard_errors": {}, "definitions": {"electron_barrier_eV": "The substrate's conduction edge less the Fermi level.", "hole_barrier_eV": "The Fermi level less the substrate's valence edge.", "work_of_separation_J_per_m2": "The energy to part the interface into two relaxed slabs, with the film still strained.", "shortest_distance_across_A": "The shortest distance between an atom of the substrate and one of the film.", "interface_dipole_eV": "How far joining raises the film's levels against the substrate's, from where a common vacuum level puts them."}, "search": ["the learned potential PET-MAD, with D3's dispersion, relaxed 32 placings of 2 pairs of endings, and has a work of separation of 2.29 J/m² for this one", "NaH ends, before relaxing and in one cell of its face, in NaH, NaH at 2.4 Å", "PdCoO₂ ends, before relaxing and in one cell of its face, in Pd, O at 2.0 Å, Co at 3.0 Å"], "other_endings": ["in the same DFT with PdCoO₂ ending in O, Co at 1.0 Å, O at 1.9 Å, which ranks 0.82 J/m² behind: electron barrier 4.36 eV, hole barrier 0.54 eV, dipole +3.41 eV and work of separation 1.17 J/m², with a bare work function of 7.88 eV for PdCoO₂ and O–Na nearest across (its joined cell's furthest atom, of Na, moved 0.67 Å)"], "bonding": "shortest distance across 1.62 Å (Pd–H, the film's atom first); contacts within 1.17 times their covalent radii and 0.7 Å of both atoms' shortest: Pd–H 8.8 per nm² at 1.62–1.66 Å, Pd–Na 5.9 per nm² at 2.52–2.53 Å", "structure": {"cell_A": [[3.365, 3.365, 0.0], [-6.73, 3.365, 0.0], [0.0, 0.0, 43.2]], "symbols": "Na H Na H Na H Na H Na H Na H Na H Na H Na H Na H Na H Na H Na H Na H Na H Na H Na H Na H Na H Na H Na H Na H Na H Na H O Co O Pd O Co O Pd O Co O Pd O Co O Pd O Co O Pd O Co O Pd O Co O Pd O Co O Pd O Co O Pd O Co O Pd", "substrate_atoms": 48, "positions_from_the_learned_potential_A": [[-1.68, 5.05, 7.23], [-3.37, 3.37, 7.21], [-3.36, 3.37, 9.6], [-1.68, 5.05, 9.6], [-1.68, 5.05, 11.97], [-3.37, 6.73, 11.97], [-3.37, 3.37, 14.35], [-1.68, 5.05, 14.35], [-1.68, 5.05, 16.73], [-0.0, 3.37, 16.73], [-3.37, 3.37, 19.11], [-1.68, 5.05, 19.11], [-1.68, 5.04, 21.39], [-3.37, 3.37, 21.59], [-3.52, 3.44, 23.87], [-1.78, 5.29, 24.55], [-5.05, 5.05, 7.23], [-0.0, 0.0, 7.21], [-6.72, 3.37, 9.6], [1.69, 1.69, 9.6], [1.68, 1.68, 11.97], [0.0, 3.37, 11.97], [0.0, 0.0, 14.35], [1.68, 1.68, 14.35], [1.68, 1.68, 16.73], [-3.37, 3.37, 16.73], [0.0, 0.0, 19.11], [-5.05, 5.05, 19.11], [-5.04, 5.05, 21.37], [-6.72, 3.36, 21.59], [-3.35, 6.7, 23.89], [-4.96, 5.11, 24.41], [-1.68, 1.68, 7.23], [-0.0, 3.37, 7.21], [0.01, 3.37, 9.6], [-1.68, 1.69, 9.6], [-1.68, 1.68, 11.97], [-3.37, 3.37, 11.97], [-0.0, 3.37, 14.35], [-1.68, 1.68, 14.35], [-1.68, 1.68, 16.73], [-3.37, 6.73, 16.73], [-0.0, 3.37, 19.11], [-1.68, 1.68, 19.11], [-1.69, 1.67, 21.4], [0.01, 3.35, 21.6], [0.04, 3.2, 23.87], [-1.38, 1.51, 24.58], [0.41, 2.33, 35.99], [-4.75, 5.24, 35.12], [-3.2, 4.78, 34.13], [-3.19, 4.78, 32.16], [-3.21, 4.8, 30.16], [0.39, 2.29, 29.2], [-4.8, 5.2, 28.18], [-4.85, 5.17, 26.05], [-1.6, 4.35, 35.99], [-0.04, 3.89, 35.12], [1.52, 3.43, 34.13], [1.52, 3.43, 32.16], [1.53, 3.43, 30.16], [-1.64, 4.33, 29.23], [-0.07, 3.86, 28.33], [-0.07, 3.92, 26.3], [-2.28, 1.66, 35.99], [-0.72, 1.2, 35.12], [-5.89, 4.1, 34.13], [-5.88, 4.11, 32.16], [-5.89, 4.1, 30.15], [-2.3, 1.63, 29.23], [-0.75, 1.17, 28.22], [-0.88, 1.26, 26.12], [-3.62, 6.37, 35.99], [-2.06, 5.91, 35.12], [-3.87, 2.08, 34.13], [-3.86, 2.09, 32.16], [-3.87, 2.11, 30.18], [-3.66, 6.34, 29.17], [-2.1, 5.88, 28.21], [-2.01, 5.75, 26.1], [-4.3, 3.68, 35.99], [-2.73, 3.22, 35.12], [-1.18, 2.76, 34.13], [-1.17, 2.76, 32.16], [-1.16, 2.77, 30.18], [-4.34, 3.65, 29.19], [-2.77, 3.19, 28.32], [-2.71, 3.19, 26.28]], "relaxed_positions_A": [[-1.68, 5.05, 7.23], [-3.37, 3.37, 7.21], [-3.36, 3.37, 9.6], [-1.68, 5.05, 9.6], [-1.68, 5.05, 11.97], [-3.37, 6.73, 11.97], [-3.37, 3.37, 14.35], [-1.68, 5.05, 14.35], [-1.68, 5.05, 16.73], [0.0, 3.37, 16.73], [-3.37, 3.37, 19.11], [-1.68, 5.05, 19.11], [-1.68, 5.01, 21.5], [-3.4, 3.37, 21.48], [-3.55, 3.41, 23.91], [-1.8, 5.37, 24.59], [-5.05, 5.05, 7.23], [-0.0, 0.0, 7.21], [-6.72, 3.37, 9.6], [1.69, 1.69, 9.6], [1.68, 1.68, 11.97], [0.0, 3.37, 11.97], [0.0, 0.0, 14.35], [1.68, 1.68, 14.35], [1.68, 1.68, 16.73], [-3.37, 3.37, 16.73], [0.0, 0.0, 19.11], [-5.05, 5.05, 19.11], [-5.05, 5.04, 21.44], [-6.73, 3.36, 21.56], [-3.37, 6.67, 23.95], [-4.95, 5.12, 24.43], [-1.68, 1.68, 7.23], [-0.0, 3.37, 7.21], [0.01, 3.37, 9.6], [-1.68, 1.69, 9.6], [-1.68, 1.68, 11.97], [-3.37, 3.37, 11.97], [0.0, 3.37, 14.35], [-1.68, 1.68, 14.35], [-1.68, 1.68, 16.73], [-3.37, 6.73, 16.73], [0.0, 3.37, 19.11], [-1.68, 1.68, 19.11], [-1.72, 1.67, 21.51], [0.01, 3.32, 21.48], [0.04, 3.14, 23.9], [-1.31, 1.49, 24.61], [0.41, 2.34, 36.03], [-4.76, 5.25, 35.16], [-3.2, 4.79, 34.16], [-3.19, 4.79, 32.2], [-3.21, 4.8, 30.2], [0.39, 2.3, 29.23], [-4.79, 5.21, 28.21], [-4.83, 5.2, 26.08], [-1.61, 4.36, 36.03], [-0.04, 3.9, 35.16], [1.51, 3.44, 34.16], [1.52, 3.44, 32.2], [1.53, 3.43, 30.2], [-1.64, 4.34, 29.26], [-0.07, 3.87, 28.33], [-0.06, 3.99, 26.28], [-2.28, 1.67, 36.03], [-0.72, 1.21, 35.16], [-5.89, 4.11, 34.16], [-5.89, 4.12, 32.2], [-5.89, 4.11, 30.19], [-2.3, 1.64, 29.26], [-0.75, 1.18, 28.25], [-0.84, 1.28, 26.14], [-3.63, 6.38, 36.03], [-2.06, 5.92, 35.16], [-3.87, 2.09, 34.16], [-3.87, 2.1, 32.2], [-3.86, 2.11, 30.22], [-3.65, 6.35, 29.21], [-2.09, 5.89, 28.24], [-2.01, 5.82, 26.13], [-4.3, 3.69, 36.03], [-2.74, 3.23, 35.16], [-1.18, 2.77, 34.16], [-1.17, 2.77, 32.2], [-1.16, 2.77, 30.22], [-4.33, 3.66, 29.23], [-2.77, 3.2, 28.33], [-2.65, 3.22, 26.26]], "largest_force_eV_per_A": 0.016}, "run_times": ["structure search with the learned potential PET-MAD and D3 (88 atoms): 124 s on 16 vCPUs (AMD EPYC).", "r²SCAN+rVV10 potentials and edges of a bulk crystal in our DFT code (2 atoms): 5 s on 16 vCPUs (AMD EPYC).", "HSE06 band edges of a bulk crystal in our DFT code (2 atoms): 4 s on 16 vCPUs (AMD EPYC).", "r²SCAN+rVV10 relaxation of a slab in our DFT code, 5 runs (40 to 88 atoms): 25 to 164 s each on 16 vCPUs (AMD EPYC, Intel Xeon).", "r²SCAN+rVV10 single point of a slab in our DFT code, 5 runs (40 to 88 atoms): 27 to 326 s each on 16 vCPUs (AMD EPYC, Intel Xeon)."]}